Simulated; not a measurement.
{"formula": "BaGa4O7", "space_group": "P6_3/m", "property": "lattice thermal conductivity", "of": {"temperature_K": 300}, "method": {"name": "the phonons' Boltzmann equation with three-phonon, four-phonon and isotope scattering, and wave-like tunnelling between branches, on forces from r²SCAN", "program": "The DFT code, phono3py 4.13 and FourPhonon 1.3, with our own scripts for the force constants", "known_error": "In our test of r²SCAN near 300 K on 44 crystals that are bonded in three dimensions, it lay typically 13% above single crystals' measured values and 50% above polycrystals', and one in ten was off by a factor of 2."}, "notes": ["The crystal is taken as perfectly ordered, and any mixing of its elements on one kind of site, as in a solid solution, would usually lower the conductivity, and greatly if their masses differ widely.", "The conductivity is a mean over directions, for the perfect lattice as it is at 0 K, whether or not that survives to this temperature.", "The force constants were fitted to the forces in 58 randomly displaced supercells, with Born charges found by perturbation theory with r²SCAN.", "The strongest bonds set the cubic forces' share, which says little of a loosely held atom.", "The carriers' medians are weighted by the heat that each mode carries, and that of the free path needn't be the product of the other two. These medians follow whichever modes still carry the heat, so more scattering can raise them.", "Branches are counted from the lowest at each wavevector.", "The phonons' mesh has 243 wavevectors, and a listed mode's share of the heat is that of all its equivalent wavevectors together. The modes nearest Γ also stand for the longer waves that the mesh misses, so their shares, and those of the lowest frequencies, depend on the mesh.", "Tunnelling between branches is in the conductivity, and is left out of the shares of the heat and of the medians.", "The grains' walls are taken to scatter every phonon. The values by axis within one grain have the bulk crystal's tunnelling.", "An element's sites are numbered in the order in which the structure lists them.", "Wavevectors q are in the reciprocal axes of the conventional cell.", "The remaining notes are on the crystal's structure and ground state.", "The gap in r²SCAN is typically 20 to 30% too narrow, by our tests."], "caution": "The crystal's structure or ground state is in some doubt; see the notes after the results.", "values": {"conductivity_W_per_m_K": 5.8, "conductivity_by_axis_W_per_m_K": {"a": 5.9, "b": 5.9, "c": 5.6}, "isotopically_pure_conductivity_W_per_m_K": 5.8, "conductivity_in_100_nm_grains_W_per_m_K": 3.6, "conductivity_by_axis_within_one_100_nm_grain_W_per_m_K": {"a": 3.7, "b": 3.7, "c": 3.2}, "frequency_below_which_heat_is_carried_in_100_nm_grains_cm-1": {"50%": 71, "90%": 255}, "percent_of_heat_by_the_lowest_three_branches_in_100_nm_grains": 42, "lattice_thermal_diffusivity_mm2_per_s": 2.3, "isochoric_heat_capacity_MJ_per_m3_K": 2.48, "heat_carriers": {"median_free_path_nm": 60, "median_speed_km_per_s": 3.2, "median_lifetime_ps": 17, "percent_of_heat_capacity_that_carries_half_the_heat": 0.49}, "frequency_below_which_heat_is_carried_cm-1": {"50%": 55, "90%": 218}, "percent_of_heat_by_frequency_cm-1": {"0 to 50": 36, "50 to 100": 38, "100 to 150": 11, "150 to 200": 5, "200 to 250": 4, "250 to 300": 2, "over 300": 4}, "percent_of_heat_by_branch": {"1": 24, "2": 23, "3": 11, "4": 3, "5": 11, "6": 1, "7 to 72": 27}, "modes_that_carry_the_most_heat": [{"branch": 1, "at": "q = (1/9, 0, 0)", "equivalent_wavevectors": 6, "frequency_cm-1": 28, "speed_km_per_s": 3.2, "lifetime_ps": 70, "percent_of_heat": 8.1}, {"branch": 3, "at": "q = (1/9, 0, 0)", "equivalent_wavevectors": 6, "frequency_cm-1": 53, "speed_km_per_s": 5.5, "lifetime_ps": 23, "percent_of_heat": 7.5}, {"branch": 2, "at": "q = (1/9, 0, 0)", "equivalent_wavevectors": 6, "frequency_cm-1": 28, "speed_km_per_s": 3.2, "lifetime_ps": 64, "percent_of_heat": 7.5}, {"branch": 1, "at": "q = (1/9, 0, 1/3)", "equivalent_wavevectors": 12, "frequency_cm-1": 39, "speed_km_per_s": 3.2, "lifetime_ps": 33, "percent_of_heat": 6.5}, {"branch": 5, "at": "q = (1/9, 0, 1/3)", "equivalent_wavevectors": 12, "frequency_cm-1": 71, "speed_km_per_s": 5.1, "lifetime_ps": 12, "percent_of_heat": 6.4}, {"branch": 2, "at": "q = (1/9, 0, 1/3)", "equivalent_wavevectors": 12, "frequency_cm-1": 44, "speed_km_per_s": 3.4, "lifetime_ps": 21, "percent_of_heat": 4.8}, {"branch": 5, "at": "q = (0, 0, 1/3)", "equivalent_wavevectors": 2, "frequency_cm-1": 56, "speed_km_per_s": 6.6, "lifetime_ps": 23, "percent_of_heat": 4.3}, {"branch": 1, "at": "q = (0, 0, 1/3)", "equivalent_wavevectors": 2, "frequency_cm-1": 27, "speed_km_per_s": 3.2, "lifetime_ps": 77, "percent_of_heat": 3.2}], "heat_capacity_weighted_anharmonic_linewidth_percent_of_frequency": 2.0, "cubic_forces_at_classical_thermal_displacements_percent_of_harmonic": 16, "four_phonon_percent_of_heat_carrying_phonons_scattering": 6, "tunnelling_percent_of_conductivity": 7}, "structure": {"cell": {"a": 5.08, "c": 13.707}, "sites": [["Ba", "2c", "1/3", "2/3", 0.25], ["Ga", "4e", 0, 0, 0.115], ["Ga", "4f", "1/3", "2/3", 0.5067], ["O", "2a", 0, 0, 0.25], ["O", "12i", 0.0076, 0.3557, 0.081]], "relaxed_in": "r²SCAN", "starting_structure": "a guess, made by putting other elements into another crystal's structure, and relaxing or resizing it with learned potentials"}, "ground_state": {"method": "r²SCAN", "program": "dft", "energy_above_hull_meV_per_atom": 0, "magnetic_order": "none"}, "notes_on_the_results": {"notes": ["The conductivity would be 7% higher without four-phonon scattering, and unchanged in the relaxation-time approximation.", "Our own correction for the longest sound waves, which phono3py's mesh samples poorly, gives 19% of the conductivity.", "Tunnelling isn't calculated again for the mean values without four-phonon scattering, with one isotope of each element and in grains, but is held at 0.39 W/(m K).", "By the fitted force constants, the lowest optical mode at Γ is 66 cm⁻¹, moving the atoms mostly perpendicular to c, with 74% of its kinetic energy on Ga (44% on Ga2 and 29% on Ga1) and 26% on O (26% on O2); and the lowest mode of the waves that double the cell, at A, is 39 cm⁻¹, moving the atoms mostly perpendicular to c, with 53% of its kinetic energy on Ga (28% on Ga2 and 25% on Ga1), 27% on Ba and 20% on O (18% on O2). Under 40 cm⁻¹ the fit can be off by tens of cm⁻¹, and can hide a weak instability.", "A separate calculation of its harmonic spectrum, by frozen waves, found no imaginary mode at its own wavevectors.", "The remaining notes are on the crystal's structure and ground state.", "Learned potentials relaxed some other structures of this formula and put them higher, and DFT didn't calculate them, so one may still be lower."]}, "run_times": {"this_property": ["Drawing of randomly displaced supercells: 2 s on 4 vCPUs (AMD EPYC).", "r²SCAN single point, 58 runs: from 8 s (96 atoms, 3 k-points) to 32 s (120 atoms, 2×2×2 k-mesh) on 16 vCPUs (AMD EPYC), summing to 13 min.", "r²SCAN single point, 4 runs (72 atoms, 3 k-points): 19 to 20 s each on 4 vCPUs (AMD EPYC), summing to 77 s.", "r²SCAN DFPT permittivity and Born charges with their ground state (24 atoms, 50 k-points, further k-points of its own for the field's response): 26 s on 16 vCPUs (AMD EPYC).", "phono3py and FourPhonon, phonon Boltzmann transport with three-phonon scattering and randomly sampled four-phonon processes, after a fit of force constants to given forces (24 atoms, 243 three-phonon q-points): 3.5 min on 16 vCPUs (AMD EPYC).", "Together these used 4.7 vCPU-hours."]}}